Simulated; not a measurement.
{"material": "Pm-3m SrZrO₃(100) on I4₁/amd Mg₂NF(001)", "family": "junctions of semiconductors and insulators", "design": {"substrate": "Mg2NF", "film": "SrZrO3 Pm-3m", "fit": 1}, "method": "One abrupt interface between two stoichiometric slabs in vacuum, at 0 K, with the film strained to the substrate. Indices are on the axes of each space group's standard setting. Each crystal was relaxed beforehand in r²SCAN+rVV10 in VASP. The learned potential PET-MAD ranked its faces and endings, and with D3 chose the arrangement, and but for magnetic metals and some other magnets set the film's thinning and inner displacements and each slab's far face, which DFT holds as they are. r²SCAN+rVV10 in our DFT code (PAW, 480 eV, dipole correction) relaxed up to 6 Å on each side of the interface, and the same atoms of each slab alone, for up to three pairs of endings. The values are those of the pair with the highest work of separation less the cost of its two cuts, which is the potential's less what the bare slabs gain in DFT. Band edges are those of the unstrained bulk crystals in HSE06, plus any spin–orbit shift from r²SCAN in VASP, lined up by the atoms' potentials in each slab's middle, and followed to the interface along any field there.", "check_against_measurements": {"summary": "The valence offsets were compared with published measurements on 103 pairs, whatever face was measured, and the conduction offsets on 40, many of them derived from measured gaps. They were 0.91 and 0.93 eV off (root mean square). Half of the valence offsets were within 0.38 eV, but 19 missed by over 1 eV, and the worst by 3.9 eV. Sorted afterwards, those with a face that is said to be made neutral by a partly filled plane, or with a warning of a field, did no better than predicting no change, and those with a gap of over 6 eV were about 1.2 eV off. The work and the dipole are unchecked. About a fifth of the library was added after this comparison: most of its magnets, ordered alloys and semimetals, every crystal of over 24 atoms, and those with Pr, Nd or a noble gas.", "properties": {"valence offset": {"bar": "missed, with a mean error in a change of 0.92 eV, against a bar of 0.35 and 1.76 for predicting no change", "least_change_taken_as_resolved": "0.95 eV"}, "conduction offset": {"bar": "missed, with a mean error in a change of 0.70 eV, against a bar of 0.35 and 1.42 for predicting no change", "least_change_taken_as_resolved": "0.95 eV"}}}, "known_limit": "Our DFT code often warns that a k-mesh, which is shifted off Γ, lacks the crystal's symmetry. For 107 bulk crystals with that warning, the HSE06 gaps were within 0.1 eV of VASP's. Its effect on the slabs is untested.", "warnings": ["Nothing tests how far the two crystals would react in time, or whether this interface could be grown. Other faces, endings or oxygen contents can give very different values."], "substrate": {"formula": "Mg2NF", "space_group": "I4_1/amd", "lattice_lengths_A": [4.156, 4.156, 9.986], "face": "(001)", "cells_in_the_ending": 1, "outer_planes_before_relaxing": "Mg, NF at 0.4 Å, Mg at 0.7 Å, Mg at 2.5 Å", "on_the_relaxed_bare_face": "each element's outermost atom lies at a depth of 0.0 Å for Mg, 0.1 Å for F and 0.3 Å for N", "hse06_gap_eV": 3.67, "r2scan_rvv10_gap_without_spin_orbit_coupling_eV": 2.93, "spin_orbit_coupling_included": false, "bare_ionisation_energy_eV": 4.92, "bare_electron_affinity_eV": 1.25}, "film": {"formula": "SrZrO3", "space_group": "Pm-3m", "lattice_lengths_A": [4.14, 4.14, 4.14], "face": "(100)", "cells_in_the_ending": 1, "outer_planes_before_relaxing": "ZrO₂, SrO at 2.1 Å", "on_the_relaxed_bare_face": "each element's outermost atom lies at a depth of 0.0 Å for Zr, 0.0 Å for O and 1.8 Å for Sr", "note": "The lattice lengths are the unstrained crystal's, and the bare levels the strained film's.", "hse06_gap_eV": 4.85, "r2scan_rvv10_gap_without_spin_orbit_coupling_eV": 3.9, "spin_orbit_coupling_included": true, "bare_ionisation_energy_eV": 5.77, "bare_electron_affinity_eV": 0.92}, "fit": "1 cell of SrZrO₃(100) on 1 of Mg₂NF(001), with [001] along [100], in 17.3 Å² and 57 atoms; the film is strained by +0.4% and +0.4% in the plane and +0.1% along its normal", "values": {"valence_offset_eV": -0.79, "conduction_offset_eV": 0.39, "work_of_separation_J_per_m2": 2.53, "shortest_distance_across_A": 2.05, "interface_dipole_eV": 0.06, "alignment": "straddling (type I), with the lower conduction edge in Mg₂NF and the higher valence edge in Mg₂NF"}, "standard_errors": {}, "definitions": {"valence_offset_eV": "The film's valence edge less the substrate's.", "conduction_offset_eV": "The film's conduction edge less the substrate's.", "work_of_separation_J_per_m2": "The energy to part the interface into two relaxed slabs, with the film still strained.", "shortest_distance_across_A": "The shortest distance between an atom of the substrate and one of the film.", "interface_dipole_eV": "How far joining raises the film's levels against the substrate's, from where a common vacuum level puts them."}, "search": ["the learned potential PET-MAD, with D3's dispersion, relaxed 32 placings of 2 pairs of endings, and has a work of separation of 2.66 J/m² for this one", "Mg₂NF ends, before relaxing and in one cell of its face, in Mg, NF at 0.4 Å, Mg at 0.7 Å, Mg at 2.5 Å", "SrZrO₃ ends, before relaxing and in one cell of its face, in ZrO₂, SrO at 2.1 Å"], "other_endings": ["in the same DFT with SrZrO₃ ending in SrO, ZrO₂ at 2.1 Å, which ranks 0.88 J/m² behind: valence offset −1.65 eV, conduction offset −0.47 eV, dipole −1.11 eV and work of separation 1.64 J/m², with a bare ionisation energy of 5.45 eV for SrZrO₃ and O–Mg nearest across (its joined cell's furthest atom, of Sr, moved 0.36 Å)"], "bonding": "shortest distance across 2.05 Å (O–Mg, the film's atom first); contacts within 1.17 times their covalent radii and 0.7 Å of both atoms' shortest: O–Mg 11.6 per nm² at 2.05–2.38 Å, Zr–N 5.8 per nm² at 2.21 Å", "structure": {"cell_A": [[4.156, 0.0, 0.0], [0.0, 4.156, 0.0], [0.0, 0.0, 51.84]], "symbols": "Mg N F Mg Mg N F Mg Mg N F Mg Mg N F Mg Mg N F Mg Mg N F Mg Mg N F Mg Mg N F Mg Sr O Zr O O Sr O Zr O O Sr O Zr O O Sr O Zr O O Sr O Zr O O", "substrate_atoms": 32, "positions_from_the_learned_potential_A": [[2.07, 2.08, 6.71], [2.07, 0.0, 7.04], [4.15, 2.08, 6.77], [4.15, 4.15, 7.29], [2.08, 4.16, 9.13], [4.15, 4.16, 9.51], [2.08, 2.08, 9.57], [4.15, 2.08, 9.9], [4.16, 4.16, 11.64], [4.16, 2.08, 12.01], [2.08, 4.16, 12.01], [2.08, 2.08, 12.38], [4.16, 2.08, 14.14], [2.08, 2.08, 14.51], [4.16, 4.16, 14.51], [2.08, 0.0, 14.87], [2.08, 2.08, 16.63], [2.08, 4.16, 17.0], [4.16, 2.08, 17.0], [0.0, 0.0, 17.37], [2.08, 4.16, 19.13], [4.16, 4.16, 19.5], [2.08, 2.08, 19.5], [0.0, 2.08, 19.87], [4.16, 0.0, 21.65], [0.0, 2.08, 21.95], [2.08, 0.0, 22.14], [2.08, 2.08, 22.27], [0.0, 2.08, 24.18], [2.08, 2.08, 24.37], [0.0, 0.0, 24.16], [2.08, 0.0, 24.5], [0.25, 4.15, 44.86], [1.82, 2.02, 45.13], [2.13, 2.05, 43.12], [2.06, 4.1, 43.08], [4.15, 1.96, 43.03], [0.09, 0.11, 40.95], [2.0, 1.98, 41.01], [2.08, 2.07, 38.95], [2.08, 4.15, 38.95], [4.16, 2.07, 38.95], [4.16, 4.15, 36.88], [2.08, 2.07, 36.88], [2.08, 2.07, 34.81], [2.08, 4.15, 34.81], [4.16, 2.07, 34.81], [4.16, 4.15, 32.74], [2.08, 2.07, 32.74], [2.08, 2.07, 30.68], [2.07, 4.13, 30.68], [4.15, 2.01, 30.69], [0.02, 0.1, 28.56], [2.07, 2.0, 28.62], [2.08, 2.09, 26.57], [2.08, 0.0, 26.54], [0.0, 2.07, 26.59]], "relaxed_positions_A": [[2.07, 2.08, 6.71], [2.07, 0.0, 7.04], [4.15, 2.08, 6.77], [4.15, 4.15, 7.29], [2.08, 4.16, 9.13], [4.15, 4.16, 9.51], [2.08, 2.08, 9.57], [4.15, 2.08, 9.9], [4.16, 4.16, 11.64], [4.16, 2.08, 12.01], [2.08, 4.16, 12.01], [2.08, 2.08, 12.38], [4.16, 2.08, 14.14], [2.08, 2.08, 14.51], [4.16, 4.16, 14.51], [2.08, 0.0, 14.87], [2.08, 2.08, 16.63], [2.08, 4.16, 17.0], [4.16, 2.08, 17.0], [0.0, 0.0, 17.37], [2.08, 4.16, 19.13], [4.16, 4.16, 19.5], [2.08, 2.08, 19.5], [0.0, 2.08, 19.87], [4.16, 0.0, 21.67], [0.0, 2.08, 21.97], [2.08, -0.0, 22.19], [2.08, 2.08, 22.31], [0.0, 2.08, 24.23], [2.08, 2.08, 24.41], [0.0, 0.0, 24.19], [2.08, 0.0, 24.53], [0.25, 4.15, 44.91], [1.82, 2.01, 45.18], [2.13, 2.04, 43.16], [2.06, 4.1, 43.12], [4.15, 1.95, 43.08], [0.09, 0.1, 41.0], [2.0, 1.97, 41.06], [2.08, 2.06, 39.0], [2.08, 4.14, 39.0], [4.16, 2.06, 39.0], [4.16, 4.14, 36.93], [2.08, 2.06, 36.93], [2.08, 2.06, 34.86], [2.08, 4.14, 34.86], [4.16, 2.06, 34.86], [4.16, 4.14, 32.79], [2.08, 2.06, 32.79], [2.08, 2.07, 30.73], [2.07, 4.13, 30.72], [4.15, 2.02, 30.73], [0.01, 0.09, 28.61], [2.07, 2.0, 28.66], [2.08, 2.09, 26.62], [2.08, 0.0, 26.58], [0.0, 2.07, 26.61]], "largest_force_eV_per_A": 0.025}, "run_times": ["structure search with the learned potential PET-MAD and D3 (57 atoms): 159 s on 16 vCPUs (AMD EPYC).", "r²SCAN+rVV10 potentials and edges of a bulk crystal in our DFT code, 2 runs (5 to 8 atoms): 4 s each on 16 vCPUs (AMD EPYC).", "HSE06 band edges of a bulk crystal in our DFT code, 2 runs (5 to 8 atoms): 4 to 7 s each on 16 vCPUs (AMD EPYC).", "r²SCAN+rVV10 relaxation of a slab in our DFT code, 5 runs (25 to 57 atoms): 16 to 319 s each on 16 vCPUs (AMD EPYC, Intel Xeon).", "r²SCAN+rVV10 single point of a slab in our DFT code, 5 runs (25 to 57 atoms): 8 to 107 s each on 16 vCPUs (AMD EPYC, Intel Xeon)."]}